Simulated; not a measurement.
{"material": "Fm-3m ScSe(100) on P4/nmm Ba₂OTe(001)", "family": "metals on semiconductors and insulators", "design": {"substrate": "Ba2OTe", "film": "ScSe", "fit": 1}, "method": "One abrupt interface between two stoichiometric slabs in vacuum, at 0 K, with the film strained to the substrate. Indices are on the axes of each space group's standard setting. Each crystal was relaxed beforehand in r²SCAN+rVV10 in VASP. The learned potential PET-MAD ranked its faces and endings, and with D3 chose the arrangement, and but for magnetic metals and some other magnets set the film's thinning and inner displacements and each slab's far face, which DFT holds as they are. r²SCAN+rVV10 in our DFT code (PAW, 480 eV, dipole correction) relaxed up to 6 Å on each side of the interface, and the same atoms of each slab alone, for up to three pairs of endings. The values are those of the pair with the highest work of separation less the cost of its two cuts, which is the potential's less what the bare slabs gain in DFT. Band edges are those of the unstrained bulk crystals in HSE06, plus any spin–orbit shift from r²SCAN in VASP, lined up by the atoms' potentials in each slab's middle, and followed to the interface along any field there.", "check_against_measurements": {"summary": "The barriers were compared with published measurements on 249 pairs, whatever face was measured and with a pair's two barriers related by its measured gap, and were 0.45 eV off for electrons and 0.53 for holes (root mean square), with the largest misses on wide gaps. Their differences between two substrates under one metal beat predicting none, though for electrons only narrowly without the gaps of over 5 eV, but those between two metals on one substrate didn't: they were 0.44 eV off against 0.38, though 70% of those measured at 0.2 eV or more had the right sign. The works were compared with those of 62 pairs, mostly from liquid drops on ceramics or glass and then raised by 28% (the median by which the solid metals' calculated surface energies exceed their liquids' measured surface tensions), and were 0.76 J/m² too high on average, most of all on nitrides, SiC and diamond, and their differences were worse than predicting none (1.04 against 0.54 J/m²). The dipole is unchecked. Where two metals' barriers were calculated to differ by 0.65 eV or more, the measured difference was typically a third of that, so a ranking of metals is the calculation's, and may not hold in real contacts. The 25 electron barriers that were calculated at 0.6 eV or less, with 1.5 eV or more for holes, were 0.5 eV too low on average. About a fifth of the library was added after this comparison: most of its magnets, ordered alloys and semimetals, every crystal of over 24 atoms, and those with Pr, Nd or a noble gas. Eleven electron barriers with those metals, seven of them Cr's, were then 0.77 eV off, or 0.43 without Cr on BN, which was 2.2 eV too low. Three more were stopped unfinished.", "properties": {"electron barrier": {"bar": "missed, with an error in a change of substrate of 0.63 eV, against a bar of 0.40 and 1.31 for predicting no change", "least_change_taken_as_resolved": "0.65 eV"}, "hole barrier": {"bar": "missed, with an error in a change of substrate of 0.80 eV, against a bar of 0.40 and 1.71 for predicting no change", "least_change_taken_as_resolved": "0.8 eV"}}, "failed": {"a barrier's change between two metals on one substrate": "an error of 0.44 eV, against a bar of 0.40 and 0.38 for predicting no change", "work of separation": "an error in a change of 1.04 J/m², against a bar of 0.45 and 0.54 for predicting no change"}}, "known_limit": "Against measurements of liquid metals on crystals with a gap, this method's works of separation did worse than predicting no change. They are those of ideal, clean faces, and can be many times the measured ones, above all on diamond, SiC and nitrides.", "warnings": ["Nothing tests how far the two crystals would react in time, or whether this interface could be grown. Other faces, endings or oxygen contents can give very different values."], "substrate": {"formula": "Ba2OTe", "space_group": "P4/nmm", "lattice_lengths_A": [5.042, 5.042, 9.982], "face": "(001)", "cells_in_the_ending": 1, "outer_planes_before_relaxing": "Ba, Te at 0.4 Å, O at 2.4 Å", "on_the_relaxed_bare_face": "each element's outermost atom lies at a depth of 0.0 Å for Ba, 0.3 Å for Te and 2.4 Å for O", "hse06_gap_eV": 2.42, "r2scan_rvv10_gap_without_spin_orbit_coupling_eV": 2.1, "spin_orbit_coupling_included": true, "bare_ionisation_energy_eV": 4.44, "bare_electron_affinity_eV": 2.03}, "film": {"formula": "ScSe", "space_group": "Fm-3m", "lattice_lengths_A": [5.454, 5.454, 5.454], "face": "(100)", "cells_in_the_ending": 1, "outer_planes_before_relaxing": "ScSe, ScSe at 2.7 Å", "on_the_relaxed_bare_face": "each element's outermost atom lies at a depth of 0.0 Å for Se and 0.7 Å for Sc", "note": "The lattice lengths are the unstrained crystal's, and the bare levels the strained film's.", "bare_work_function_eV": 3.52}, "fit": "9 cells of ScSe(100) on 5 of Ba₂OTe(001), with [01-1] along [120], in 127.1 Å² and 170 atoms; the film is strained by −2.6% and −2.6% in the plane and +0.9% along its normal", "values": {"electron_barrier_eV": 0.7, "hole_barrier_eV": 1.72, "work_of_separation_J_per_m2": 0.33, "shortest_distance_across_A": 3.23, "interface_dipole_eV": 0.8}, "standard_errors": {}, "definitions": {"electron_barrier_eV": "The substrate's conduction edge less the Fermi level.", "hole_barrier_eV": "The Fermi level less the substrate's valence edge.", "work_of_separation_J_per_m2": "The energy to part the interface into two relaxed slabs, with the film still strained.", "shortest_distance_across_A": "The shortest distance between an atom of the substrate and one of the film.", "interface_dipole_eV": "How far joining raises the film's levels against the substrate's, from where a common vacuum level puts them."}, "search": ["the learned potential PET-MAD, with D3's dispersion, relaxed 32 placings, and has a work of separation of 0.35 J/m² for this one", "Ba₂OTe ends, before relaxing and in one cell of its face, in Ba, Te at 0.4 Å, O at 2.4 Å", "ScSe ends, before relaxing and in one cell of its face, in ScSe, ScSe at 2.7 Å"], "other_endings": [], "bonding": "shortest distance across 3.23 Å (Sc–Te, the film's atom first); contacts within 1.17 times their covalent radii and 0.7 Å of both atoms' shortest: Sc–Te 0.8 per nm² at 3.23 Å, Se–Ba 4.7 per nm² at 3.35–3.89 Å, Sc–Ba 3.1 per nm² at 3.95–4.00 Å", "structure": {"cell_A": [[5.042, 10.083, 0.0], [-10.083, 5.042, 0.0], [0.0, 0.0, 44.8]], "symbols": "Ba Te O Ba Ba O Te Ba Ba Te O Ba Ba O Te Ba Ba Te O Ba Ba O Te Ba Ba Te O Ba Ba O Te Ba Ba Te O Ba Ba O Te Ba Ba Te O Ba Ba O Te Ba Ba Te O Ba Ba O Te Ba Ba Te O Ba Ba O Te Ba Ba Te O Ba Ba O Te Ba Ba Te O Ba Ba O Te Ba Sc Se Sc Se Sc Se Sc Se Sc Se Sc Se Sc Se Sc Se Sc Se Sc Se Sc Se Sc Se Sc Se Sc Se Sc Se Sc Se Sc Se Sc Se Sc Se Sc Se Sc Se Sc Se Sc Se Sc Se Sc Se Sc Se Sc Se Sc Se Sc Se Sc Se Sc Se Sc Se Sc Se Sc Se Sc Se Sc Se Sc Se Sc Se Sc Se Sc Se Sc Se Sc Se Sc Se Sc Se Sc Se", "substrate_atoms": 80, "positions_from_the_learned_potential_A": [[-5.04, 7.57, 6.84], [-2.52, 5.04, 7.16], [-5.04, 7.57, 9.22], [-5.05, 5.04, 10.12], [-2.53, 7.56, 10.12], [-2.52, 5.04, 11.0], [-5.04, 7.56, 13.08], [-2.52, 5.04, 13.44], [-5.04, 7.56, 16.75], [-2.52, 5.04, 17.11], [-5.04, 7.56, 19.19], [-5.04, 5.05, 20.04], [-2.52, 7.56, 20.05], [-2.52, 5.04, 20.87], [-4.96, 7.58, 22.97], [-2.52, 5.03, 23.28], [-5.04, 12.61, 6.84], [-2.52, 10.09, 7.16], [-5.04, 12.61, 9.22], [-5.05, 10.08, 10.12], [-2.53, 12.6, 10.12], [-2.52, 10.08, 11.0], [-5.04, 12.6, 13.08], [-2.52, 10.08, 13.44], [-5.04, 12.6, 16.75], [-2.52, 10.08, 17.11], [-5.04, 12.6, 19.19], [-5.03, 10.07, 20.07], [-2.5, 12.63, 20.07], [-2.53, 10.13, 20.99], [-5.07, 12.62, 23.47], [-2.48, 10.06, 23.38], [0.0, 2.52, 6.84], [-7.56, 5.04, 7.16], [0.0, 2.53, 9.22], [5.04, 10.08, 10.12], [-7.57, 7.56, 10.12], [-7.56, 5.04, 11.0], [-0.0, 2.52, 13.08], [-7.56, 5.04, 13.44], [-0.0, 2.52, 16.75], [-7.56, 5.04, 17.11], [-0.0, 2.52, 19.19], [-0.02, 0.02, 20.07], [-7.56, 7.56, 20.06], [-7.6, 5.04, 20.98], [-0.08, 2.5, 22.96], [-7.54, 5.1, 23.38], [0.0, 7.57, 6.84], [-7.56, 10.09, 7.16], [0.0, 7.57, 9.22], [-0.01, 5.04, 10.12], [2.51, 7.56, 10.12], [2.52, 5.04, 11.0], [-0.0, 7.56, 13.08], [2.52, 5.04, 13.44], [-0.0, 7.56, 16.75], [2.52, 5.04, 17.11], [-0.0, 7.56, 19.19], [0.0, 5.03, 20.05], [2.5, 7.55, 20.07], [-7.53, 10.08, 20.99], [0.01, 7.49, 22.98], [2.49, 4.99, 23.38], [-5.04, 2.52, 6.84], [2.52, 10.09, 7.16], [-5.04, 2.53, 9.22], [-0.01, 10.08, 10.12], [-2.53, 2.52, 10.12], [2.52, 10.08, 11.0], [0.0, 12.6, 13.08], [2.52, 10.08, 13.44], [0.0, 12.6, 16.75], [2.52, 10.08, 17.11], [0.0, 12.6, 19.19], [-0.01, 10.09, 20.06], [-2.53, 2.51, 20.04], [2.51, 10.05, 20.98], [-5.07, 2.6, 22.96], [2.45, 10.12, 23.38], [-1.76, 10.98, 37.54], [0.76, 11.82, 37.96], [0.77, 11.82, 35.16], [-1.75, 10.98, 34.96], [-1.75, 10.99, 32.3], [0.77, 11.83, 32.3], [0.78, 11.81, 29.43], [-1.75, 10.98, 29.67], [-1.73, 11.01, 27.12], [0.81, 11.78, 26.64], [-5.12, 4.26, 37.54], [-2.6, 5.1, 37.96], [-2.59, 5.1, 35.16], [-5.12, 4.26, 34.96], [-5.11, 4.27, 32.3], [-2.59, 5.11, 32.3], [-2.59, 5.1, 29.43], [-5.11, 4.25, 29.64], [-5.09, 4.22, 27.05], [-2.59, 5.09, 26.64], [-3.44, 7.62, 37.54], [-0.92, 8.46, 37.96], [-0.91, 8.46, 35.16], [-3.44, 7.62, 34.96], [-3.43, 7.63, 32.3], [-0.91, 8.47, 32.3], [-0.92, 8.46, 29.42], [-3.44, 7.61, 29.64], [-3.47, 7.59, 27.04], [-0.96, 8.49, 26.63], [1.6, 9.3, 37.54], [4.12, 10.14, 37.96], [4.13, 10.14, 35.16], [1.61, 9.3, 34.96], [1.61, 9.31, 32.3], [4.13, 10.15, 32.3], [4.12, 10.14, 29.43], [1.61, 9.29, 29.67], [1.58, 9.27, 27.12], [4.1, 10.15, 26.63], [-1.76, 2.58, 37.54], [0.76, 3.42, 37.96], [0.77, 3.42, 35.16], [-1.75, 2.58, 34.96], [-1.75, 2.59, 32.3], [0.77, 3.43, 32.3], [0.78, 3.42, 29.43], [-1.75, 2.58, 29.65], [-1.72, 2.58, 27.05], [0.79, 3.46, 26.64], [-0.08, 5.94, 37.54], [2.44, 6.78, 37.96], [2.45, 6.78, 35.16], [-0.07, 5.94, 34.96], [-0.07, 5.95, 32.3], [2.45, 6.79, 32.3], [2.45, 6.77, 29.42], [-0.08, 5.94, 29.64], [-0.09, 5.98, 27.04], [2.43, 6.75, 26.63], [-5.12, 12.66, 37.54], [-2.6, 13.5, 37.96], [-2.59, 13.5, 35.16], [-5.12, 12.66, 34.96], [-5.11, 12.67, 32.3], [-2.59, 13.51, 32.3], [-2.58, 13.5, 29.43], [-5.11, 12.66, 29.47], [-5.11, 12.65, 26.66], [-2.57, 13.52, 26.63], [-8.48, 5.94, 37.54], [-5.96, 6.78, 37.96], [-5.95, 6.78, 35.16], [-8.48, 5.94, 34.96], [-8.47, 5.95, 32.3], [-5.95, 6.79, 32.3], [-5.96, 6.77, 29.42], [-8.48, 5.93, 29.67], [-8.51, 5.97, 27.11], [-5.99, 6.73, 26.63], [-6.8, 9.3, 37.54], [-4.28, 10.14, 37.96], [-4.27, 10.14, 35.16], [-6.8, 9.3, 34.96], [-6.79, 9.31, 32.3], [-4.27, 10.15, 32.3], [-4.27, 10.13, 29.43], [-6.79, 9.3, 29.68], [-6.77, 9.27, 27.12], [-4.25, 10.11, 26.63]], "relaxed_positions_A": [[-5.04, 7.57, 6.84], [-2.52, 5.04, 7.16], [-5.04, 7.57, 9.22], [-5.05, 5.04, 10.12], [-2.53, 7.56, 10.12], [-2.52, 5.04, 11.0], [-5.04, 7.56, 13.08], [-2.52, 5.04, 13.44], [-5.04, 7.56, 16.75], [-2.52, 5.04, 17.11], [-5.04, 7.56, 19.19], [-5.05, 5.05, 20.07], [-2.52, 7.57, 20.07], [-2.52, 5.04, 20.89], [-4.98, 7.59, 22.99], [-2.52, 5.04, 23.31], [-5.04, 12.61, 6.84], [-2.52, 10.09, 7.16], [-5.04, 12.61, 9.22], [-5.05, 10.08, 10.12], [-2.53, 12.6, 10.12], [-2.52, 10.08, 11.0], [-5.04, 12.6, 13.08], [-2.52, 10.08, 13.44], [-5.04, 12.6, 16.75], [-2.52, 10.08, 17.11], [-5.04, 12.6, 19.19], [-5.03, 10.07, 20.09], [-2.5, 12.62, 20.09], [-2.53, 10.12, 21.0], [-5.06, 12.62, 23.44], [-2.49, 10.06, 23.4], [0.0, 2.52, 6.84], [-7.56, 5.04, 7.16], [0.0, 2.53, 9.22], [5.04, 10.08, 10.12], [-7.57, 7.56, 10.12], [-7.56, 5.04, 11.0], [0.0, 2.52, 13.08], [-7.56, 5.04, 13.44], [0.0, 2.52, 16.75], [-7.56, 5.04, 17.11], [0.0, 2.52, 19.19], [-0.02, 0.02, 20.09], [-7.56, 7.56, 20.08], [-7.6, 5.04, 20.99], [-0.06, 2.49, 22.98], [-7.54, 5.08, 23.4], [0.0, 7.57, 6.84], [-7.56, 10.09, 7.16], [0.0, 7.57, 9.22], [-0.01, 5.04, 10.12], [2.51, 7.56, 10.12], [2.52, 5.04, 11.0], [0.0, 7.56, 13.08], [2.52, 5.04, 13.44], [0.0, 7.56, 16.75], [2.52, 5.04, 17.11], [0.0, 7.56, 19.19], [0.0, 5.04, 20.07], [2.5, 7.55, 20.09], [-7.53, 10.09, 21.0], [0.02, 7.5, 22.99], [2.49, 5.01, 23.4], [-5.04, 2.52, 6.84], [2.52, 10.09, 7.16], [-5.04, 2.53, 9.22], [-0.01, 10.08, 10.12], [-2.53, 2.52, 10.12], [2.52, 10.08, 11.0], [0.0, 12.6, 13.08], [2.52, 10.08, 13.44], [0.0, 12.6, 16.75], [2.52, 10.08, 17.11], [0.0, 12.6, 19.19], [-0.01, 10.08, 20.08], [-2.53, 2.52, 20.07], [2.51, 10.05, 21.0], [-5.08, 2.58, 22.97], [2.47, 10.12, 23.4], [-1.76, 10.97, 37.62], [0.76, 11.81, 38.04], [0.76, 11.81, 35.24], [-1.76, 10.97, 35.04], [-1.75, 10.98, 32.38], [0.77, 11.82, 32.38], [0.77, 11.81, 29.42], [-1.76, 10.98, 29.75], [-1.71, 11.03, 27.17], [0.83, 11.78, 26.64], [-5.12, 4.25, 37.62], [-2.6, 5.09, 38.04], [-2.6, 5.09, 35.24], [-5.12, 4.25, 35.04], [-5.11, 4.26, 32.38], [-2.59, 5.1, 32.38], [-2.59, 5.1, 29.43], [-5.11, 4.26, 29.73], [-5.1, 4.2, 27.12], [-2.59, 5.09, 26.65], [-3.44, 7.61, 37.62], [-0.92, 8.45, 38.04], [-0.92, 8.45, 35.24], [-3.44, 7.61, 35.04], [-3.43, 7.62, 32.38], [-0.91, 8.46, 32.38], [-0.91, 8.46, 29.41], [-3.43, 7.61, 29.73], [-3.5, 7.6, 27.1], [-0.97, 8.5, 26.62], [1.6, 9.29, 37.62], [4.12, 10.13, 38.04], [4.13, 10.13, 35.24], [1.6, 9.29, 35.04], [1.61, 9.3, 32.38], [4.13, 10.14, 32.38], [4.12, 10.15, 29.39], [1.62, 9.29, 29.75], [1.56, 9.25, 27.17], [4.09, 10.15, 26.61], [-1.76, 2.57, 37.62], [0.76, 3.41, 38.04], [0.76, 3.41, 35.24], [-1.76, 2.57, 35.04], [-1.75, 2.58, 32.38], [0.77, 3.42, 32.38], [0.78, 3.41, 29.42], [-1.75, 2.58, 29.73], [-1.69, 2.58, 27.12], [0.8, 3.48, 26.63], [-0.08, 5.93, 37.62], [2.44, 6.77, 38.04], [2.44, 6.77, 35.24], [-0.08, 5.93, 35.04], [-0.07, 5.94, 32.38], [2.45, 6.78, 32.38], [2.44, 6.77, 29.39], [-0.08, 5.93, 29.73], [-0.08, 6.0, 27.11], [2.44, 6.74, 26.6], [-5.12, 12.65, 37.62], [-2.6, 13.49, 38.04], [-2.6, 13.49, 35.24], [-5.12, 12.65, 35.04], [-5.11, 12.66, 32.38], [-2.59, 13.5, 32.38], [-2.58, 13.5, 29.39], [-5.11, 12.66, 29.56], [-5.11, 12.65, 26.67], [-2.57, 13.54, 26.61], [-8.48, 5.93, 37.62], [-5.96, 6.77, 38.04], [-5.96, 6.77, 35.24], [-8.48, 5.93, 35.04], [-8.47, 5.94, 32.38], [-5.95, 6.78, 32.38], [-5.96, 6.78, 29.42], [-8.48, 5.93, 29.75], [-8.53, 5.98, 27.16], [-6.0, 6.72, 26.63], [-6.8, 9.29, 37.62], [-4.28, 10.13, 38.04], [-4.28, 10.13, 35.24], [-6.8, 9.29, 35.04], [-6.79, 9.3, 32.38], [-4.27, 10.14, 32.38], [-4.27, 10.12, 29.39], [-6.79, 9.31, 29.75], [-6.75, 9.26, 27.17], [-4.24, 10.12, 26.6]], "largest_force_eV_per_A": 0.043}, "run_times": ["structure search with the learned potential PET-MAD and D3 (170 atoms): 98 s on 16 vCPUs (AMD EPYC).", "r²SCAN+rVV10 potentials and edges of a bulk crystal in our DFT code (8 atoms): 6 s on 16 vCPUs (AMD EPYC).", "HSE06 band edges of a bulk crystal in our DFT code (8 atoms): 8 s on 16 vCPUs (AMD EPYC).", "r²SCAN+rVV10 relaxation of a slab in our DFT code, 3 runs (80 to 170 atoms): 171 to 781 s each on 16 vCPUs (Intel Xeon).", "r²SCAN+rVV10 single point of a slab in our DFT code (170 atoms): 611 s on 60 vCPUs (Intel Xeon).", "r²SCAN+rVV10 single point of a slab in our DFT code, 2 runs (80 to 90 atoms): 101 to 282 s each on 16 vCPUs (AMD EPYC, Intel Xeon)."]}